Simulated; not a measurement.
{"series": "Selective deposition: MoOCl₄ [tetrachlorooxomolybdenum] on a layer of Hacac [acetylacetone (enol)] on each surface", "what_changes": "the surface", "about": "These values are gathered from the members' own records, and the series may have further members that aren't given here. A pair of members is compared in the methods that have both. The methods disagree on it if two put it in opposite orders, each by more than any stated margin, and it's otherwise too close to tell if one is within that margin. Signs are counted likewise. A percentage is null where the mean size is within the margin. Agreement between methods doesn't show that they're right.", "quantities": [{"quantity": "the whole precursor's adsorption energy on the full layer, in eV", "methods_and_checks": ["Plane-wave PAW DFT on slabs in the DFT code. Learned potentials proposed the structures, r²SCAN+rVV10 converged them, and any other method is a single point on those. Energies have no zero-point terms. Each member has the fastest of its searched reactions, by transition-state theory at 250 °C and 10 Pa, so the sort can change along the series. A product can fall back until its by-product leaves, or until a further step uses it up, which is assumed to take a second. An H atom that splits off an arriving molecule on a metal is assumed not to return. The layer is one packing in a small periodic cell, on an ideal slab, and a missing molecule repeats in every cell. A real layer has a range of gaps, and boundaries and dirt, and can spread aside to make room. A co-reactant can also change it, as by hydrolysing a silane's remaining ligands. So these numbers don't say whether a real film grows. No barrier in a layer has been checked against a measurement. Forty cases on layers were searched again, from another seed and with twice the effort. In r²SCAN+rVV10, 76 bound states moved by 0.06 eV on average (5% of the binding), and three were lower by 0.2 to 0.9 eV. 126 reactions' tops moved by 0.15 eV (13% of their mean distance from the gas's level): 12 were lower by 0.2 to 1.3 eV, and 14 higher by 0.2 to 1.0. So the fastest rate at 250 °C moved over a hundredfold on 17 of 75 faces. Both searches share their potentials and their rules for sites, and can miss the same path. These are calculated steps on ideal slabs, and no forecast of whether or where a film grows, even where the methods agree. A rule that we built on such steps called 22 of 50 published cases of selective deposition rightly (44%), where always saying “no selectivity” gets 25."], "members": [{"member": "amorphous Al₂O₃ with 7.2 OH per nm²", "note": "It's held by a transfer of charge, with no bond, and so this depends on its coverage.", "r²SCAN+rVV10": -0.93, "rev-vdW-DF2": -0.78, "optB88-vdW": -1.06, "HSE06-D3(BJ)": -1.02}, {"member": "bare Mo(110)", "note": "It's held by a transfer of charge, with no bond, and so this depends on its coverage.", "r²SCAN+rVV10": -2.11, "rev-vdW-DF2": -1.69, "optB88-vdW": -1.93}, {"member": "bare TiN(100)", "note": "It's held by a transfer of charge, with no bond, and so this depends on its coverage.", "r²SCAN+rVV10": -2.74, "rev-vdW-DF2": -2.22, "optB88-vdW": -2.48}, {"member": "bare W(110)", "note": "It's held by a transfer of charge, with no bond, and so this depends on its coverage.", "r²SCAN+rVV10": -1.81, "rev-vdW-DF2": -1.42, "optB88-vdW": -1.69}], "agreement": {"margin": 0.1, "all methods": {"on_each_member's_sign": {"agree": 4, "disagree": 0}, "on_each_pair's_order": {"agree": 6, "disagree": 0}}, "rev-vdW-DF2 against r²SCAN+rVV10": {"on_each_member's_sign": {"agree": 4, "disagree": 0}, "on_each_pair's_order": {"agree": 6, "disagree": 0}, "mean_difference": 0.37, "mean_absolute_difference_as_percent_of_the_mean_size": 19.5, "mean_absolute_difference_in_changes_between_members_as_percent_of_their_mean_size": 19.9}, "optB88-vdW against r²SCAN+rVV10": {"on_each_member's_sign": {"agree": 4, "disagree": 0}, "on_each_pair's_order": {"agree": 6, "disagree": 0}, "mean_difference": 0.108, "mean_absolute_difference_as_percent_of_the_mean_size": 9.1, "mean_absolute_difference_in_changes_between_members_as_percent_of_their_mean_size": 21.5}}}, {"quantity": "the energy of the fastest reaction's top on the full layer, from the reactants, in eV", "methods_and_checks": ["Plane-wave PAW DFT on slabs in the DFT code. Learned potentials proposed the structures, r²SCAN+rVV10 converged them, and any other method is a single point on those. Energies have no zero-point terms. Each member has the fastest of its searched reactions, by transition-state theory at 250 °C and 10 Pa, so the sort can change along the series. A product can fall back until its by-product leaves, or until a further step uses it up, which is assumed to take a second. An H atom that splits off an arriving molecule on a metal is assumed not to return. The layer is one packing in a small periodic cell, on an ideal slab, and a missing molecule repeats in every cell. A real layer has a range of gaps, and boundaries and dirt, and can spread aside to make room. A co-reactant can also change it, as by hydrolysing a silane's remaining ligands. So these numbers don't say whether a real film grows. No barrier in a layer has been checked against a measurement. Forty cases on layers were searched again, from another seed and with twice the effort. In r²SCAN+rVV10, 76 bound states moved by 0.06 eV on average (5% of the binding), and three were lower by 0.2 to 0.9 eV. 126 reactions' tops moved by 0.15 eV (13% of their mean distance from the gas's level): 12 were lower by 0.2 to 1.3 eV, and 14 higher by 0.2 to 1.0. So the fastest rate at 250 °C moved over a hundredfold on 17 of 75 faces. Both searches share their potentials and their rules for sites, and can miss the same path. These are calculated steps on ideal slabs, and no forecast of whether or where a film grows, even where the methods agree. A rule that we built on such steps called 22 of 50 published cases of selective deposition rightly (44%), where always saying “no selectivity” gets 25."], "members": [{"member": "amorphous Al₂O₃ with 7.2 OH per nm²", "note": "O–H* + MoOCl₄ → O–MoOCl₃* + HCl. Its top is a constrained structure, and no saddle. Its product has a MoO₂Cl₃ with no bond to the face or the layer. Whether that would stay wasn't calculated. Somewhere on its path other bonds changed too, or an inhibitor was pushed up.", "rev-vdW-DF2": 1.31, "optB88-vdW": 1.01, "HSE06-D3(BJ)": 1.13}, {"member": "bare Mo(110)", "note": "MoOCl₄ → MoOCl₃* + Cl*. Its product has a MoOCl₃ with no bond to the face or the layer. Whether that would stay wasn't calculated.", "r²SCAN+rVV10": -1.04, "rev-vdW-DF2": -0.61, "optB88-vdW": -0.88}, {"member": "bare TiN(100)", "note": "MoOCl₄ → MoOCl₃* + Cl*. Its product has a MoOCl₃ with no bond to the face or the layer. Whether that would stay wasn't calculated.", "r²SCAN+rVV10": -1.13, "rev-vdW-DF2": -0.53, "optB88-vdW": -0.83}, {"member": "bare W(110)", "note": "[C₅H₇O₂]* + MoOCl₄ → Cl* + [C₅H₇O₂]MoOCl₃*, where the inhibitor's group is in square brackets, and the product has changes beyond this equation (1 more Cl parted from the Mo). Its top is a constrained structure, and no saddle. Somewhere on its path other bonds changed too, or an inhibitor was pushed up.", "r²SCAN+rVV10": -1.25, "rev-vdW-DF2": -0.73, "optB88-vdW": -0.94}]}, {"quantity": "the whole precursor's adsorption energy on the layer with one molecule missing, in eV", "methods_and_checks": ["Plane-wave PAW DFT on slabs in the DFT code. Learned potentials proposed the structures, r²SCAN+rVV10 converged them, and any other method is a single point on those. Energies have no zero-point terms. Each member has the fastest of its searched reactions, by transition-state theory at 250 °C and 10 Pa, so the sort can change along the series. A product can fall back until its by-product leaves, or until a further step uses it up, which is assumed to take a second. An H atom that splits off an arriving molecule on a metal is assumed not to return. The layer is one packing in a small periodic cell, on an ideal slab, and a missing molecule repeats in every cell. A real layer has a range of gaps, and boundaries and dirt, and can spread aside to make room. A co-reactant can also change it, as by hydrolysing a silane's remaining ligands. So these numbers don't say whether a real film grows. No barrier in a layer has been checked against a measurement. Forty cases on layers were searched again, from another seed and with twice the effort. In r²SCAN+rVV10, 76 bound states moved by 0.06 eV on average (5% of the binding), and three were lower by 0.2 to 0.9 eV. 126 reactions' tops moved by 0.15 eV (13% of their mean distance from the gas's level): 12 were lower by 0.2 to 1.3 eV, and 14 higher by 0.2 to 1.0. So the fastest rate at 250 °C moved over a hundredfold on 17 of 75 faces. Both searches share their potentials and their rules for sites, and can miss the same path. These are calculated steps on ideal slabs, and no forecast of whether or where a film grows, even where the methods agree. A rule that we built on such steps called 22 of 50 published cases of selective deposition rightly (44%), where always saying “no selectivity” gets 25."], "members": [{"member": "amorphous Al₂O₃ with 7.2 OH per nm²", "note": "The full layer's own pose binds less well without the missing molecule.", "r²SCAN+rVV10": -0.76, "rev-vdW-DF2": -0.66, "optB88-vdW": -0.93, "HSE06-D3(BJ)": -0.71}, {"member": "bare Mo(110)", "r²SCAN+rVV10": -4.38, "rev-vdW-DF2": -3.35, "optB88-vdW": -3.58}, {"member": "bare TiN(100)", "r²SCAN+rVV10": -3.23, "rev-vdW-DF2": -2.46, "optB88-vdW": -2.85}, {"member": "bare W(110)", "r²SCAN+rVV10": -6.11, "rev-vdW-DF2": -5.42, "optB88-vdW": -5.43}], "agreement": {"margin": 0.1, "all methods": {"on_each_member's_sign": {"agree": 4, "disagree": 0}, "on_each_pair's_order": {"agree": 6, "disagree": 0}}, "rev-vdW-DF2 against r²SCAN+rVV10": {"on_each_member's_sign": {"agree": 4, "disagree": 0}, "on_each_pair's_order": {"agree": 6, "disagree": 0}, "mean_difference": 0.648, "mean_absolute_difference_as_percent_of_the_mean_size": 17.9, "mean_absolute_difference_in_changes_between_members_as_percent_of_their_mean_size": 16.7}, "optB88-vdW against r²SCAN+rVV10": {"on_each_member's_sign": {"agree": 4, "disagree": 0}, "on_each_pair's_order": {"agree": 6, "disagree": 0}, "mean_difference": 0.423, "mean_absolute_difference_as_percent_of_the_mean_size": 14.0, "mean_absolute_difference_in_changes_between_members_as_percent_of_their_mean_size": 18.7}}}, {"quantity": "the energy of the fastest reaction's top on the layer with one molecule missing, from the reactants, in eV", "methods_and_checks": ["Plane-wave PAW DFT on slabs in the DFT code. Learned potentials proposed the structures, r²SCAN+rVV10 converged them, and any other method is a single point on those. Energies have no zero-point terms. Each member has the fastest of its searched reactions, by transition-state theory at 250 °C and 10 Pa, so the sort can change along the series. A product can fall back until its by-product leaves, or until a further step uses it up, which is assumed to take a second. An H atom that splits off an arriving molecule on a metal is assumed not to return. The layer is one packing in a small periodic cell, on an ideal slab, and a missing molecule repeats in every cell. A real layer has a range of gaps, and boundaries and dirt, and can spread aside to make room. A co-reactant can also change it, as by hydrolysing a silane's remaining ligands. So these numbers don't say whether a real film grows. No barrier in a layer has been checked against a measurement. Forty cases on layers were searched again, from another seed and with twice the effort. In r²SCAN+rVV10, 76 bound states moved by 0.06 eV on average (5% of the binding), and three were lower by 0.2 to 0.9 eV. 126 reactions' tops moved by 0.15 eV (13% of their mean distance from the gas's level): 12 were lower by 0.2 to 1.3 eV, and 14 higher by 0.2 to 1.0. So the fastest rate at 250 °C moved over a hundredfold on 17 of 75 faces. Both searches share their potentials and their rules for sites, and can miss the same path. These are calculated steps on ideal slabs, and no forecast of whether or where a film grows, even where the methods agree. A rule that we built on such steps called 22 of 50 published cases of selective deposition rightly (44%), where always saying “no selectivity” gets 25."], "members": [{"member": "amorphous Al₂O₃ with 7.2 OH per nm²", "note": "O–H* + MoOCl₄ → O–MoOCl₃* + HCl. Its top is a constrained structure, and no saddle.", "r²SCAN+rVV10": -0.62, "rev-vdW-DF2": -0.33, "optB88-vdW": -0.63, "HSE06-D3(BJ)": -0.62}, {"member": "bare Mo(110)", "note": "No further reaction was searched, since in the learned potential the precursor reacts freely with the face itself. The products of scission of its Mo–Cl bond didn't keep their bonds as DFT relaxed them."}, {"member": "bare TiN(100)", "note": "MoOCl₄ → MoOCl₃* + Cl*. Its top is a constrained structure, and no saddle.", "r²SCAN+rVV10": -3.37, "rev-vdW-DF2": -2.34, "optB88-vdW": -2.77}, {"member": "bare W(110)", "note": "MoOCl₄ → its products* (Mo–Cl parted). It's taken to have no barrier, which DFT didn't test."}], "agreement": {"margin": 0.1, "all methods": {"on_each_member's_sign": {"agree": 2, "disagree": 0}, "on_each_pair's_order": {"agree": 1, "disagree": 0}}, "rev-vdW-DF2 against r²SCAN+rVV10": {"on_each_member's_sign": {"agree": 2, "disagree": 0}, "on_each_pair's_order": {"agree": 1, "disagree": 0}, "mean_difference": 0.66, "mean_absolute_difference_as_percent_of_the_mean_size": 33.1, "mean_absolute_difference_in_changes_between_members_as_percent_of_their_mean_size": 26.9}, "optB88-vdW against r²SCAN+rVV10": {"on_each_member's_sign": {"agree": 2, "disagree": 0}, "on_each_pair's_order": {"agree": 1, "disagree": 0}, "mean_difference": 0.295, "mean_absolute_difference_as_percent_of_the_mean_size": 15.3, "mean_absolute_difference_in_changes_between_members_as_percent_of_their_mean_size": 22.2}}}]}